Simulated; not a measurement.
{"series": "Ta clusters on Ru(0001), with a quarter layer of O in hcp hollows (2×2)", "what_changes": "the number of atoms", "about": "These values are gathered from the members' own records, and the series may have further members that aren't given here. A pair of members is compared in the methods that have both. The methods disagree on it if two put it in opposite orders, each by more than any stated margin, and it's otherwise too close to tell if one is within that margin. Signs are counted likewise. A percentage is null where the mean size is within the margin. Agreement between methods doesn't show that they're right.", "quantities": [{"quantity": "energy per atom over the bulk metal, in eV", "methods_and_checks": ["Slab DFT in our DFT code, on the lowest flat and heaped clusters that a search with learned potentials and DFT found. Each semilocal method relaxed those, and any hybrid's or VASP's values are single points. A positive binding is a gain. One that breaks or much stretches a bond of the slab counts as reacted, and is used only where no other was found, or where most clusters react. A cluster is heaped if an atom sits on top of others, or stands over 1.2 Å above one and clearly further from the slab, so an upright one counts. Any other is called flat, and can be tilted, puckered or even three-dimensional. Either may be a saddle. This method missed our own marks against measurements. In r²SCAN+rVV10, dimers' binding on metals had a median error of 47% (0.09 eV; always guessing the measured median gives 34%), too strong in 6 of 14, with the right sign in 10 of 11 changes over 0.1 eV. Lone atoms' binding, nearly all on metals, had a median error of 26% (0.53 eV; always guessing the measured median gives 15%), too strong in 21 of 26, with the right sign in 48 of 62 changes over 0.1 eV. Whether the flat cluster of six is the lower gave the observed wetting in 50 of 59 pairs, and wrongly said 'wets' in 9 and 'does not wet' in 0, while guessing that metals alone are wetted gets 50. No nitride, silica or passivated face was among these. The search can miss a form's lowest cluster, and the slab, its mesh or a sheet's cell can be too small. A search of twice the effort from another seed, on 25 random pairs whose surface mostly stays intact, ended over 0.1 eV lower for 8 of 129 structures and as much higher for 1 (by at most 1.2 eV, or 11% of that one's binding against free atoms). It found 6 forms that the first hadn't, and missed 3. With a denser mesh (and a metal one layer thicker) or a wider sheet, the binding per atom of 12 clusters of four against free atoms moved by at most 0.09 eV (2%). Heaped less flat moved by at most 0.11 eV (10% of its mean size), but for one case whose new search missed the lowest heap, by 2.0 eV."], "members": [{"member": "2 atoms", "note": "The surface reacts, and a lower structure may well have been missed.", "r²SCAN+rVV10": -1.6, "RPBE": -1.75, "PBEsol": -1.32}, {"member": "3 atoms", "note": "The surface reacts, and a lower structure may well have been missed.", "r²SCAN+rVV10": -1.73, "RPBE": -1.78, "PBEsol": -1.5}], "agreement": {"margin": 0.04, "all methods": {"on_each_member's_sign": {"agree": 2, "disagree": 0}, "on_each_pair's_order": {"agree": 0, "disagree": 0, "too_close_to_tell": 1}}, "RPBE against r²SCAN+rVV10": {"on_each_member's_sign": {"agree": 2, "disagree": 0}, "on_each_pair's_order": {"agree": 0, "disagree": 0, "too_close_to_tell": 1}, "mean_difference": -0.1, "mean_absolute_difference_as_percent_of_the_mean_size": 6.0, "mean_absolute_difference_in_changes_between_members_as_percent_of_their_mean_size": 76.9}, "PBEsol against r²SCAN+rVV10": {"on_each_member's_sign": {"agree": 2, "disagree": 0}, "on_each_pair's_order": {"agree": 1, "disagree": 0}, "mean_difference": 0.255, "mean_absolute_difference_as_percent_of_the_mean_size": 15.3, "mean_absolute_difference_in_changes_between_members_as_percent_of_their_mean_size": 38.5}}}]}